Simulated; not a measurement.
{"property": "nucleation of a metal on a surface: a small cluster, flat against heaped", "metal": "Ag", "atoms": 5, "substrate": "Ti(0001)", "series": ["Ag clusters on Ti(0001), by the number of atoms", "Clusters of 5 atoms on Ti(0001), by the metal", "Clusters of 5 Ag atoms, by the substrate"], "slab": "The slab was cut from the bulk crystal, and its lowest 32 atoms are held. Its cell has 64 atoms.", "method": "Plane-wave PAW DFT, with a dipole correction, a 3×3 k-mesh and 0.15 eV of Gaussian smearing, from which the energies are extrapolated to none. PBEsol (cutoff 420 eV) chose the structures. r²SCAN+rVV10 (450 eV) and RPBE (420 eV) relaxed those again wherever they give a value, with no wider search. Each of these has its own lattice constant, with r²SCAN+rVV10's c/a. In the DFT code each final energy had a search for lower electronic states with collinear spins, which doesn't try every magnetic order. There is no spin–orbit, zero-point or thermal term, and no vibrations were calculated. The free atom is in each method's lowest state, which needn't be the real atom's.", "search": "The learned potentials PET-MAD-S v1.6.0 and PET-OMat-S v1.0.0 (with D3) relaxed 216 random, grown and altered starts, and any that split or came within 4.3 Å of its periodic image was dropped. PBEsol at 420 eV on a 2×2 k-mesh shifted off Γ began to relax 16 of their low structures, and went on with 7, of which 4 had the full settings. A potential also chose some of the relaxations' steps, but every structure here ends on DFT's own forces (at most 0.06 eV/Å, or 0.08 in the other relaxed methods).", "definitions": "A cluster is heaped if an atom sits on top of others, or stands over 1.2 Å above one and clearly further from the slab, so an upright one counts. Any other is called flat, and can be tilted, puckered or even three-dimensional. Either may be a saddle. One under which a bond of the slab has parted counts apart, as reacted. Reactions, alloying and defects weren't searched for. But for their difference, the energies are of the lower of flat and heaped, and a positive binding is a gain.", "known_errors": "This method missed our own marks against measurements. In r²SCAN+rVV10, dimers' binding on metals had a median error of 47% (0.09 eV; always guessing the measured median gives 34%), too strong in 6 of 14, with the right sign in 10 of 11 changes over 0.1 eV. Lone atoms' binding, nearly all on metals, had a median error of 26% (0.53 eV; always guessing the measured median gives 15%), too strong in 21 of 26, with the right sign in 48 of 62 changes over 0.1 eV. Whether the flat cluster of six is the lower gave the observed wetting in 50 of 59 pairs, and wrongly said 'wets' in 9 and 'does not wet' in 0, while guessing that metals alone are wetted gets 50. No nitride, silica or passivated face was among these. A search of twice the effort from another seed, on 25 random pairs of this sort, ended over 0.1 eV lower for 8 of 129 structures and as much higher for 1 (by at most 1.2 eV, or 11% of that one's binding against free atoms). It found 6 forms that the first hadn't, and missed 3. With a denser mesh (and a metal one layer thicker) or a wider sheet, the binding per atom of 12 clusters of four against free atoms moved by at most 0.09 eV (2%). Heaped less flat moved by at most 0.11 eV (10% of its mean size), but for one case whose new search missed the lowest heap, by 2.0 eV.", "doubts": ["Some of these results are doubtful; see the notes after them."], "energies_eV": {"heaped less flat, for the whole cluster (positive if flat is lower)": {"PBEsol": 1.17, "r²SCAN+rVV10": 1.02, "RPBE": 0.96}, "binding per atom, against lone adatoms": {"PBEsol": 0.1, "r²SCAN+rVV10": 0.23, "RPBE": 0.05}, "binding of the last atom, against a lone adatom": {"PBEsol": 0.14, "r²SCAN+rVV10": 0.38, "RPBE": 0.1}, "energy per atom over the bulk metal": {"PBEsol": -0.29, "r²SCAN+rVV10": -0.07, "RPBE": -0.44}, "binding per atom, against free atoms": {"PBEsol": 3.38, "r²SCAN+rVV10": 3.24, "RPBE": 2.46}, "binding against two clusters, of 3 and 2 atoms": {"PBEsol": 0.16, "r²SCAN+rVV10": 0.37, "RPBE": -0.01}}, "agreement_on_the_sign": {"heaped less flat, for the whole cluster (positive if flat is lower)": "all 3 methods agree", "binding per atom, against lone adatoms": "all 3 methods agree"}, "structures_in_PBEsol": {"surface_cell_ang": [[11.6, 0.0], [5.8, 10.05]], "flat": {"shape": "planar", "raised_atoms": 0, "distances_between_neighbours_ang": [2.92, 2.92, 2.93, 2.93, 2.95, 2.95, 2.96], "each_atom's_nearest_in_the_slab_ang": ["Ti 2.71, Ti 2.72, Ti 2.75", "Ti 2.71, Ti 2.72, Ti 2.75", "Ti 2.73, Ti 2.75, Ti 2.76", "Ti 2.77, Ti 2.77, Ti 2.78", "Ti 2.73, Ti 2.75, Ti 2.76"], "heights_over_the_clean_slab's_highest_atom_but_H_ang": [2.08, 2.08, 2.14, 2.18, 2.15], "largest_move_of_a_slab_atom_but_H_ang": 0.2, "atoms'_Hirshfeld_moments_muB": [0.0, 0.0, 0.0, 0.0, 0.0], "moment_of_the_cell_muB": 12.3, "work_function_eV": 4.02, "binding_within_the_cluster_lifted_off_and_frozen_eV": 6.55, "binding_of_that_frozen_cluster_to_the_slab_eV": 10.35, "distance_to_its_periodic_image_ang": 5.7, "atoms_from_its_middle_ang": ["Ag -0.59 -3.04 -0.05", "Ag 2.34 2.03 -0.05", "Ag -0.58 2.05 0.02", "Ag 0.89 -0.51 0.06", "Ag -2.06 -0.52 0.02"], "nearest_slab_atoms_ang": ["Ti 0.89 -2.19 -2.15", "Ti 2.35 0.33 -2.15", "Ti 0.87 2.91 -2.15", "Ti -2.09 -2.20 -2.16", "Ti -0.60 0.35 -2.12", "Ti -0.56 -4.76 -2.19", "Ti 3.84 2.87 -2.19", "Ti -2.08 2.90 -2.13", "Ti -3.55 0.36 -2.13"]}, "heaped": {"shape": "three-dimensional", "raised_atoms": 1, "distances_between_neighbours_ang": [2.77, 2.77, 2.77, 2.77, 2.93, 2.94, 2.97, 3.01], "each_atom's_nearest_in_the_slab_ang": ["Ti 2.67, Ti 2.77, Ti 2.80", "Ti 2.67, Ti 2.78, Ti 2.82", "Ti 2.67, Ti 2.78, Ti 2.79", "Ti 4.28", "Ti 2.67, Ti 2.79, Ti 2.81"], "heights_over_the_clean_slab's_highest_atom_but_H_ang": [2.1, 2.14, 2.1, 3.93, 2.15], "largest_move_of_a_slab_atom_but_H_ang": 0.17, "atoms'_Hirshfeld_moments_muB": [0.0, 0.0, 0.0, 0.0, 0.0], "moment_of_the_cell_muB": 13.3, "work_function_eV": 4.27, "binding_within_the_cluster_lifted_off_and_frozen_eV": 6.38, "binding_of_that_frozen_cluster_to_the_slab_eV": 9.35, "distance_to_its_periodic_image_ang": 7.6, "atoms_from_its_middle_ang": ["Ag 2.01 0.58 -0.39", "Ag -0.53 2.02 -0.34", "Ag 0.51 -2.04 -0.38", "Ag 0.03 -0.01 1.45", "Ag -2.02 -0.55 -0.34"], "nearest_slab_atoms_ang": ["Ti 0.68 1.24 -2.59", "Ti -0.75 -1.23 -2.59", "Ti 3.65 1.26 -2.52", "Ti -0.76 3.77 -2.49", "Ti 0.72 -3.80 -2.52", "Ti -3.65 -1.24 -2.49", "Ti 2.19 -1.27 -2.48", "Ti -2.22 1.27 -2.47"]}}, "lone_adatom": {"binding_against_the_free_atom_eV": {"PBEsol": 3.29, "r²SCAN+rVV10": 3.02, "RPBE": 2.4}, "in_PBEsol": {"each_atom's_nearest_in_the_slab_ang": ["Ti 2.68, Ti 2.69, Ti 2.71"], "heights_over_the_clean_slab's_highest_atom_but_H_ang": [2.01], "largest_move_of_a_slab_atom_but_H_ang": 0.1, "atoms'_Hirshfeld_moments_muB": [0.0], "moment_of_the_cell_muB": 14.9, "work_function_eV": 4.34}}, "free_atom's_unpaired_electrons": {"PBEsol": 1.0, "r²SCAN+rVV10": 1.0, "RPBE": 1.0}, "bulk_metal_cohesive_energy_eV": {"PBEsol": 3.09, "r²SCAN+rVV10": 3.17, "RPBE": 2.02}, "clean_slab_in_PBEsol": {"work_function_eV": 4.47}, "other_runs": "Those of the lone adatom, the clean slab and the other references are in this pair's record of two atoms, and each smaller cluster's in its own.", "notes_on_the_results": {"doubts": ["With 4 Ag a learned potential gave a lower structure that came too near its periodic image, such as an endless chain, so a larger cell may hold a lower and longer shape.", "The program questioned the state or energy of the lone adatom in PBEsol (unconfirmed_state), the flat cluster of 4 in PBEsol (unconfirmed_state), the heaped cluster of 4 in PBEsol (unconfirmed_state), the flat cluster in PBEsol (unconfirmed_state), the heaped cluster in PBEsol (unconfirmed_state) and the clean slab in PBEsol (unconfirmed_state).", "The clean slab is magnetic in PBEsol, r²SCAN+rVV10 and RPBE, which may be an artefact, and the energies there include whatever of that magnetism the metal quenches."]}, "run_times": ["search for a cluster's structures on the learned potential PET-MAD-S v1.6.0 (69 atoms): 556 s on 8 vCPUs (AMD EPYC).", "search for a cluster's structures on the learned potential PET-OMat-S v1.0.0 (69 atoms): 212 s on 8 vCPUs (Intel Xeon).", "PBEsol points of a first look at a cluster (first steps chosen on PET-MAD-S v1.6.0, corrected to them), in the DFT code, 6 runs (69 atoms): 191 to 521 s each on 8 vCPUs (AMD EPYC, AMD EPYC 9755, Intel Xeon).", "PBEsol points of a first look at a cluster (first steps chosen on PET-OMat-S v1.0.0, corrected to them), in the DFT code, 10 runs (69 atoms): 134 to 543 s each on 8 vCPUs (AMD EPYC, Intel Xeon).", "PBEsol points that relax a cluster (first steps chosen on PET-MAD-S v1.6.0, corrected to them), in the DFT code (69 atoms): 153 s on 8 vCPUs (Intel Xeon).", "PBEsol points that relax a cluster, with the search for lower states (first steps chosen on PET-MAD-S v1.6.0, corrected to them), in the DFT code, 3 runs (69 atoms): 959 to 1,968 s each on 16 vCPUs (AMD EPYC, Intel Xeon).", "PBEsol points that relax a cluster, with the search for lower states (first steps chosen on PET-OMat-S v1.0.0, corrected to them), in the DFT code (69 atoms): 1,480 s on 16 vCPUs (Intel Xeon).", "r²SCAN+rVV10 points that relax a cluster, with the search for lower states (first steps chosen on PET-MAD-S v1.6.0, corrected to them), in the DFT code, 2 runs (69 atoms): 856 to 1,403 s each on 16 vCPUs (AMD EPYC, Intel Xeon).", "RPBE points that relax a cluster, with the search for lower states (first steps chosen on PET-MAD-S v1.6.0, corrected to them), in the DFT code, 2 runs (69 atoms): 518 to 570 s each on 16 vCPUs (Intel Xeon, Intel Xeon 6975P-C).", "PBEsol single points of a cluster lifted off its slab, with the search for lower states, in the DFT code, 2 runs (5 atoms): 37 to 202 s each on 8 vCPUs (AMD EPYC 9755, Intel Xeon)."]}